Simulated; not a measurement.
{"reaction": "Sb(N(CH3)2)3 + CH3OH → Sb(N(CH3)2)2(CH3O) + HN(CH3)2", "what": "Protolysis in the gas: the CH3O of CH3OH takes the place of N(CH3)2 on Sb, and that leaves with its H.", "about": "One reaction of two uncharged molecules in the gas. The first is a precursor for atomic layer or chemical vapour deposition, a fragment of one or the product of its earlier exchanges, and the other a co-reactant, etchant, by-product or radical that it may meet. Such reactions run where doses overlap, and are only analogues of those on a surface. The reaction was listed by rule, so the same pair may react faster in another way, and its molecules may never have been made. Each is taken as a monomer, though some, such as BH3 and many of Al's, dimerise. Formulas show which atoms are joined, and no multiple bonds.", "method": {"program": "PySCF 2.15.1, in Gaussian basis sets with density fitting. Elements beyond Kr have scalar-relativistic core potentials, and lighter ones no relativity.", "search": "The learned potential OrbMol-v2 searched each molecule's shapes, conformers and spins. It sought the path from random guesses with the bonds half made, and by drawing the free molecules together, and followed each saddle down on both sides. Isomers of one complex are taken to interconvert freely.", "structures": "The lowest few forms of each molecule and the lowest path's saddles were relaxed in ωB97X-D3(BJ), in def2-TZVP with def2-SVP on C and H. So were that path's intermediates, and the reactants' complex and the deepest one where the potential binds them by over 34 kJ/mol, in one whole spin. That functional also gave the harmonic vibrations (by finite differences), the dipoles, the Mayer bond orders and the Hirshfeld charges, whose free atoms are spherical, spin-restricted Hartree–Fock ones.", "energies": "Single points on those structures in def2-TZVPD, with no counterpoise correction. ωB97M-V is the main method, and each molecule has the spin that is lowest in it. Open shells are unrestricted, and so is a singlet saddle, pair's complex or molecule with a partly filled d shell, where ωB97X-D3(BJ) finds that lower. Those states were tested for stability only in that functional, from which the others start. The d⁰ molecules of Cr, Ru and Os were tested too, unless a doubt says otherwise, but are taken as open shells only where all four functionals prefer that by 8 kJ/mol or more, since exact exchange favours it. Other singlet molecules are restricted and untested. r²SCAN has no exact exchange, and usually puts barriers too low. Spin–orbit coupling is left out, but for the levels of free O, OH and halogen atoms, which are from separate first-order PBE0 runs in our DFT code.", "thermal_terms": "Ideal gases at 1 bar, of rigid rotors with unscaled harmonic vibrations, each in one conformer. The entropy of modes under about 100 cm⁻¹ is damped by Grimme's formula. All the methods share these terms.", "rates": "Transition-state theory from the free reactants over each saddle, with Eckart's tunnelling. That is in series with their meeting, as hard spheres 5 Å across, and with the products' parting, by detailed balance with such a meeting (or for a single product, with its falling apart at kT/h). They're forward rates, in the limit of high pressure, with any complex in a steady state. An error of 10 kJ/mol changes one eightfold at 300 °C. The shared entropies' error can be tenfold too, and isn't in the spread."}, "known_errors": ["Against measurements on small molecules, ωB97M-V missed three of our five marks. Its reaction enthalpies are off by 7 kJ/mol on average (8%) in 27 cases with no transition metal, which passed, and by 20 (24%) in 14 with one, which missed. Its 16 rates of abstraction are off threefold on average, which passed. Its 12 other rates are off twentyfold, and their changes between like cases by 106%, which missed. The worst are its only two of transition metals: Ti(NMe2)4 with NH3 is ten million times too slow, for no known reason, and Fe(CO)4 with H2, which changes spin, 20,000 times too fast. Its 20 activation energies are off by 7 kJ/mol (42%), which missed. In that order CCSD(T), which lacks that Ti case, is off by 6%, 16%, elevenfold, eightfold and 21%. Four more cases have no calculated rate. Nearly all the rates are of silanes and germanes, and none is of Mo, W, Ru, Rh or Ir, nor of an exchange between centres, a silylation, an addition to an oxo or a transfer of O.", "In 47 random cases with a rate, most of them small, a separate search from other random starts gave one over ten times higher in 1 (2%), by 300,000 times, and over ten times lower in 2.", "DFT refines only the potential's lowest saddle for a stage, unless that fails. "], "molecules": {"Sb(N(CH3)2)3": {"spin": "singlet", "reacting_bonds": ["Sb–N 2.01 Å, order 0.89"], "charges_e": ["Sb +0.45"], "dipole_D": 0.31, "symmetry_number": 1}, "CH3OH": {"spin": "singlet", "reacting_bonds": ["H–O 0.96 Å, order 0.98"], "dipole_D": 1.78, "symmetry_number": 1}, "Sb(N(CH3)2)2(CH3O)": {"spin": "singlet", "reacting_bonds": ["Sb–O 1.96 Å, order 0.87"], "charges_e": ["Sb +0.50"], "dipole_D": 1.61, "symmetry_number": 1}, "HN(CH3)2": {"spin": "singlet", "reacting_bonds": ["H–N 1.01 Å, order 0.98"], "dipole_D": 1.07, "symmetry_number": 1}}, "reaction_enthalpy_at_298_K_kJ_mol": {"ωB97M-V": -32.5, "PW6B95-D3(BJ)": -33.8, "PBE0-D3(BJ)": -28.9, "r²SCAN-D4": -35.4, "range": "6.5 kJ/mol, 20% of their mean size", "signs": "agree"}, "of_which_zero_point_kJ_mol": 3.3, "reaction_entropy_at_298_K_J_mol_K": 11.6, "ωB97M-V_reaction_free_energy_at_1_bar_kJ_mol": {"100 °C": -37.1, "200 °C": -38.6, "300 °C": -40.2, "400 °C": -41.7}, "paths": [{"whole_spin": "singlet", "tries": 208, "path": "The lowest found. A lower one may exist.", "stages": [{"saddle_between": "the reactants' complex and the products' complex, by descents on the potential, whose saddle is like this one", "imaginary_mode_cm-1": "935i", "enthalpy_over_the_free_reactants_at_298_K_kJ_mol": {"ωB97M-V": 12.5, "PW6B95-D3(BJ)": 14.2, "PBE0-D3(BJ)": 4.2, "r²SCAN-D4": -3.8, "range": "18.0 kJ/mol, 207% of their mean size", "signs": "differ"}, "of_which_zero_point_kJ_mol": -4.0, "entropy_at_298_K_J_mol_K": -167.2, "parting": ["Sb–N 2.17 Å, order 0.65", "H–O 1.28 Å, order 0.44"], "forming": ["Sb–O 2.47 Å, order 0.33", "H–N 1.21 Å, order 0.55"], "charge_on_the_first_reactants_atoms_e": 0.18, "structure_Å": "Sb 0.00 0.00 0.00; C 0.10 -2.91 -1.13; H 0.93 -3.63 -1.03; H 0.25 -2.33 -2.05; H -0.83 -3.51 -1.24; N 0.03 -2.03 0.01; C -0.13 -2.71 1.28; H -0.15 -1.99 2.11; H 0.71 -3.41 1.48; H -1.06 -3.31 1.33; C 2.44 -0.58 -1.51; H 2.38 -1.45 -0.84; H 3.21 0.11 -1.12; H 2.80 -0.95 -2.49; N 1.14 0.05 -1.66; C 1.23 1.25 -2.49; H 1.90 2.02 -2.06; H 1.62 0.98 -3.48; H 0.25 1.72 -2.61; C -1.98 -0.47 -2.41; H -2.09 -1.56 -2.34; H -2.86 -0.06 -2.94; H -1.08 -0.25 -2.98; N -1.88 0.12 -1.08; C -2.98 -0.29 -0.20; H -2.91 0.26 0.76; H -3.95 -0.06 -0.66; H -2.93 -1.37 0.02; C -1.21 3.07 0.43; H -0.97 2.62 1.42; H -0.69 4.04 0.37; H -2.30 3.28 0.43; O -0.84 2.23 -0.63; H -1.65 1.31 -1.00"}], "lowest_complexes_found": [{"what": "the products' complex", "enthalpy_over_the_free_reactants_at_298_K_kJ_mol": {"ωB97M-V": -61.5, "PW6B95-D3(BJ)": -58.3, "PBE0-D3(BJ)": -56.9, "r²SCAN-D4": -62.8, "range": "5.9 kJ/mol, 10% of their mean size", "signs": "agree"}, "entropy_at_298_K_J_mol_K": -148.9, "parting": ["Sb–N 2.67 Å, order 0.16", "H–O 2.57 Å, order 0.00"], "forming": ["Sb–O 1.99 Å, order 0.79", "H–N 1.01 Å, order 0.96"], "charge_on_the_first_reactants_atoms_e": 0.11}, {"what": "the reactants' complex", "enthalpy_over_the_free_reactants_at_298_K_kJ_mol": {"ωB97M-V": -26.7, "PW6B95-D3(BJ)": -22.1, "PBE0-D3(BJ)": -27.4, "r²SCAN-D4": -28.4, "range": "6.3 kJ/mol, 24% of their mean size", "signs": "agree"}, "entropy_at_298_K_J_mol_K": -148.2, "parting": ["Sb–N 2.05 Å, order 0.80", "H–O 0.98 Å, order 0.91"], "forming": ["Sb–O 4.38 Å, order 0.00", "H–N 1.87 Å, order 0.07"], "charge_on_the_first_reactants_atoms_e": 0.09}]}], "rates": {"°C": [100, 200, 300, 400], "log10_rate_constant_cm3_per_molecule_and_s": {"ωB97M-V": [-16.7, -16.3, -16.0, -15.7], "PW6B95-D3(BJ)": [-17.0, -16.5, -16.1, -15.9], "PBE0-D3(BJ)": [-15.6, -15.4, -15.2, -15.1], "r²SCAN-D4": [-14.7, -14.7, -14.6, -14.5], "range": [2.3, 1.8, 1.5, 1.4]}, "ωB97M-V_log10_chance_per_collision": [-7.3, -7.0, -6.7, -6.5], "ωB97M-V_limited_at_300_°C_by": "a saddle", "ωB97M-V_tunnelling_factor_at_the_highest_saddle": [1.7, 1.4, 1.3, 1.2]}, "run_times": ["search over shapes, conformers and spins, with the learned potential OrbMol-v2 (28 atoms): 161 s on 16 vCPUs (AMD EPYC).", "ωB97X-D3(BJ) relaxations and vibrations, and single points in four functionals, in PySCF (28 atoms): 1,837 s on 16 vCPUs (AMD EPYC).", "search over shapes, conformers and spins, with the learned potential OrbMol-v2, 3 runs (6 to 24 atoms): 12 to 147 s each on 4 vCPUs (AMD EPYC).", "ωB97X-D3(BJ) relaxations and vibrations, and single points in four functionals, in PySCF, 2 runs (6 to 10 atoms): 31 to 95 s each on 4 vCPUs (AMD EPYC).", "ωB97X-D3(BJ) relaxations and vibrations, and single points in four functionals, in PySCF (24 atoms): 2,019 s on 8 vCPUs (AMD EPYC).", "search for a reaction's path, with the learned potential OrbMol-v2, 2 runs (34 atoms): 835 to 2,010 s each on 16 vCPUs (AMD EPYC, Intel Xeon).", "ωB97X-D3(BJ) saddle search and vibrations, and single points in four functionals, in PySCF (34 atoms): 3,967 s on 16 vCPUs (AMD EPYC).", "ωB97X-D3(BJ) relaxation of a complex, its vibrations, and single points in four functionals, in PySCF, 2 runs (34 atoms): 3,237 to 4,565 s each on 16 vCPUs (AMD EPYC)."]}